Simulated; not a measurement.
{"film": "amorphous In–Ga–Zn oxide (In:Ga:Zn = 2:2:1)", "defect": "one F in place of an O", "series": "F atoms in place of O in amorphous In–Ga–Zn oxide (In:Ga:Zn = 2:2:1), from site to site", "method": "Plane-wave PAW DFT in our DFT code, at the one k-point (¼, ¼, ¼) and at the film's own fixed lattice. r²SCAN found the structures, with the middle of a smooth cutoff at 330 eV in the searches and then at 540 eV. HSE06, DD-PBE0 and HISS are single points at those structures, at 510 eV. DD-PBE0 has 1/ε∞ = 0.278 of exact exchange, by the film's calculated ε∞, and HISS is a double range-separated hybrid. An even number of electrons was relaxed without spin, and then tested for a lower magnetic state in r²SCAN, but not in the hybrids. \"HSE06, relaxed\" is no single point, but has each structure converged again in HSE06. At each charge DFT relaxed starting structures about the site. Where a first round of those gave a form of the wanted sort, with an even number of electrons, a learned potential proposed more. The lowest form of that sort was taken, which needn't be the lowest in the cell. Where hops were searched, it then settled, step by step, into any lower minimum that it reaches with its charge kept, either over less than 0.2 eV or, if that minimum is no hop away, by a way no higher than its lowest hop. The film wasn't annealed about it. At +1 it's the ion F⁻ at the chosen O's site, or within 2.5 Å of it. At −1, r²SCAN searched for a form that traps two further electrons on metals, of which one lies within 4.2 Å of that site or of the ion. Where there is none, or the level (+1/−1) lies over the conduction edge, it's a shallow donor as far as this search shows, and any such trap is at most metastable. Its starts had the ion at or beside its site, so that form and level are for an ion that has had no time to diffuse away. Parting into a neutral vacancy and a distant ion is often lower, and is estimated apart, where both were calculated. That adds the vacancy's formation energy to that of the added ion that is its cell's lowest in r²SCAN, with no interaction or barrier. Charge 0 wasn't searched, since all three traps of one electron that we tested gave it to the band in a larger cell. A hop moves the defect by over 1.5 Å, or changes which anions are bonded to each other. It keeps its charge all the way, and in r²SCAN has a barrier back of at least 0.15 eV. Ways on which the charge leaves for a band weren't aimed at, and don't count. A move of under 2.5 Å counts only if the ion both loses a metal and gains one. Changing places with an O was hardly searched. A hop may only cross the void that it's in, and leaving that can take several times as much, so the lowest doesn't show how mobile it is. Its hops were aimed at places between the film's atoms. Most leave its own site vacant, though an O may move in. Those by way of a second vacancy, which may be far lower, weren't searched. A hop's barrier is r²SCAN's highest saddle over the start, with no zero-point energy or correction for images. Where it has several, those within 0.1 eV of that one were tested too, and some lower ones, as where its prefactor is large. Its rate adds the waiting time over any of them that lengthens the wait by a quarter or more in some method. An untested one may still be the slowest. A rate is along that one way, and counts no time in any minimum but the start. A hop's end may fall further. A single hop may be undone, so these aren't the activation energies of diffusion. Climbing-image nudged elastic bands (NEBs) ran towards the likeliest neighbouring minima. A saddle was sought at each hump, and any that converged was relaxed down both sides, until saddles, or NEBs with no hump, joined the two ends, or a few rounds had run. The lowest hops found are given, with each sort of end in turn. Rates are from harmonic transition-state theory with quantum modes and no thermal expansion, times Skodje and Truhlar's tunnelling factor for a parabolic barrier. A prefactor is one saddle's rate divided by exp(−barrier/kT), so it includes the zero-point energy, which the barrier leaves out. Every method's rate has r²SCAN's prefactor, in which any other mode within 15 cm⁻¹ of zero counts as 15. The modes are the whole cell's, at the lower cutoff. Structures and charges are r²SCAN's. A way that was still unjoined after a few rounds of NEBs was dropped, unless those put it under every joined hop, in which case more were run. In, Ga and Zn count as bonded to O, F or N within 2.65, 2.35 and 2.5 Å, and to Cl within 0.35 more. Two anions are bonded within 2.1 Å, or 2.3 with Cl. A metal's count of O leaves out an added O₂. Its bond to O is broken or made if it passes that length by 0.15 Å on both sides.", "film's_making": "The film is modelled by 8 cubic, periodic and stoichiometric cells of 168 atoms, with no surface and no hydrogen of their own. A learned potential cooled each from a melt, at 10 K/ps from 1,900 to 700 K, at no pressure. r²SCAN relaxed the cells to zero pressure, though a cube keeps a shear stress of about 1 GPa, and aged them: it put a vacancy (neutral, and +2) or a proton at each O, or a hydride beside each metal atom, relaxed, undid that and relaxed again, and kept any form that was over 0.04 eV lower with no O–O or metal–metal bond. A wider search can still find lower ones. A sputtered or ALD film isn't made so, and its structure may differ.", "known_errors": "At 14 sites of seven such defects in two compositions, r²SCAN's search was repeated with about twice the starts and paths. Two, of F and Cl in an O's place, found lower starts and hadn't ended. Of the others' 14 lowest barriers, eight stayed within 0.05 eV, and six fell, by 3 to 23%, so a lower hop is often missed. Converged again in cells four times as large, in r²SCAN at the lower cutoff, 13 barriers moved by 0.06 eV (root mean square; 4% of their mean), and one of them by about 20%. Another, which moves 26 atoms, didn't converge there. At the same structures, 94 r²SCAN barriers, none of them O₂'s, differed in VASP by 0.05 eV (root mean square; 4% of their mean), and the oxide ion's by 9%. Against the RPA at the same structures, 131 barriers of F, Cl, N₂ and the oxide ion differed by 8% in r²SCAN, 4% in HSE06, 5% in DD-PBE0 and 14% in HISS (root mean squares, over their mean of 1.3 eV). These defects' prefactors weren't tested, and nor was the harmonic approximation.", "lab_check": "We know of no measured barrier or rate that is surely this defect's, so these values are unchecked.", "cell": {"atoms": "In28 Ga28 Zn14 O98", "side_Å": 12.85, "film's_density_g/cm³": 5.88}, "site": "cell 7, site 144 (In4), an O that was chosen at random, apart from its cell's others", "charges": [{"charge": "+1", "start": {"it_is": "a fluoride ion", "its_anions": [{"atom": "F", "its_metals_(and_how_many_O_each_has)": "In at 2.17 Å (4 O), In at 2.26 Å (5 O), In at 2.27 Å (5 O)", "Bader_charge_e": -0.79}]}, "search": "36 relaxations at neighbouring places, 32 NEBs and 29 saddles, some of which may be the same", "hops": [{"hop": "F moves to another place", "its_move_Å": 2.33, "its_metals": {"kept": "In", "lost": "In2", "gained": "InZn"}, "from_its_site_at_the_start_and_the_end_Å": [0.2, 2.3], "an_O_ends_within_1_Å_of_where_it_was": false, "saddles_on_the_way": 6, "at_the_highest": "a rearrangement on the way", "film's_change": {"furthest_move": "F by 2.33 Å", "move_over_0.5_Å": "1 F, 4 O, 1 Zn, 2 Ga and 2 In", "bonds_broken": "2 In–O, 2 Ga–O and 2 Zn–O", "bonds_made": "3 In–O, 3 Ga–O and 1 Zn–O"}, "saddle": {"its_unstable_mode_moves_most": "O", "its_anions": [{"atom": "F", "its_metals_(and_how_many_O_each_has)": "In at 2.08 Å (4 O), In at 2.18 Å (5 O)", "Bader_charge_e": -0.79}], "moving_O's_metals": "In at 1.99 Å (4 O), In at 2.08 Å (6 O)", "atoms_within_3.5_Å_of_the_moving_O_xyz": "O 0.00 0.00 0.00; In 1.07 -1.45 0.84; In -1.90 0.45 0.71; Ga -1.20 -1.96 -1.17; O -2.62 -0.95 -0.80; O -0.31 -3.01 0.17; O 0.03 -1.68 -2.56; O -1.78 -1.30 2.13; O -2.35 1.87 -0.85; Ga 0.12 2.85 1.38; O 0.24 3.14 -0.45; O 2.84 -1.46 -0.26; Zn 1.91 2.33 -1.12; O -1.45 2.13 1.98; O 1.10 1.52 -2.71; In -0.79 2.48 -2.31", "imaginary_wavenumber_cm⁻¹": 130}, "end": {"it_is": "a fluoride ion", "its_anions": [{"atom": "F", "its_metals_(and_how_many_O_each_has)": "In at 2.10 Å (4 O), In at 2.14 Å (5 O), Zn at 2.37 Å (4 O)", "Bader_charge_e": -0.8}]}, "end_over_the_start_eV": {"r²SCAN": 1.08, "HSE06": 0.92, "DD-PBE0": 0.89, "HISS": 0.82, "HSE06, relaxed": 0.92}, "barrier_eV": {"r²SCAN": 1.4, "HSE06": 1.35, "DD-PBE0": 1.35, "HISS": 1.39, "HSE06, relaxed": 1.33}, "barrier's_range_across_methods": {"eV": 0.07, "percent_of_their_mean": 5}, "zero-point_change_eV": 0.02, "rates": {"100 °C": {"prefactor_THz": 2.6, "log10_of_the_rate_per_second": {"r²SCAN": -6.5, "HSE06": -5.8, "DD-PBE0": -5.8, "HISS": -6.4, "HSE06, relaxed": -5.5}, "range_in_decades": 1.0}, "250 °C": {"prefactor_THz": 2.9, "log10_of_the_rate_per_second": {"r²SCAN": -1.1, "HSE06": -0.5, "DD-PBE0": -0.6, "HISS": -1.0, "HSE06, relaxed": -0.3}, "range_in_decades": 0.7}, "400 °C": {"prefactor_THz": 3.1, "log10_of_the_rate_per_second": {"r²SCAN": 2.0, "HSE06": 2.4, "DD-PBE0": 2.4, "HISS": 2.1, "HSE06, relaxed": 2.5}, "range_in_decades": 0.6}}}], "barriers_of_the_other_hops_that_were_found,_in_r²SCAN_at_the_lower_cutoff_eV": [1.99, 2.34, 2.4, 2.42, 3.16], "notes": ["While its hops were searched, it settled 0.06 eV under the first search's lowest form, in r²SCAN, and they start from there."]}], "note_on_the_runs": "A run of rough relaxations has up to four, with the time of all and the steps of the longest.", "run_times": ["rough r²SCAN relaxations of a search, in our DFT code, 10 runs (168 atoms): 314 to 2,467 s each on 4 vCPUs (AMD EPYC, Intel Xeon).", "rough r²SCAN bands, with their saddles and descents, in our DFT code, 32 runs (168 atoms): 281 to 7,377 s each on 4 vCPUs (AMD EPYC, AMD EPYC 9755, Intel Xeon).", "r²SCAN saddle search and single point, in our DFT code (168 atoms): 357 s on 8 vCPUs (AMD EPYC 9755).", "single points in HSE06, DD-PBE0, HISS, with the search for lower states, in our DFT code, 2 runs (168 atoms): 42 to 55 s each on one H100.", "HSE06 saddle search and single point, in our DFT code (168 atoms): 35 s on one H100.", "r²SCAN relaxation and single point, in our DFT code (168 atoms): 177 s on 8 vCPUs (AMD EPYC).", "HSE06 relaxation and single point, in our DFT code (168 atoms): 22 s on one H100.", "the whole cell's rough r²SCAN force constants, by finite differences, in our DFT code, 2 runs (168 atoms): 199 to 200 s each on one H100."]}